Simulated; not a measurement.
{"series": "Ordered monolayers: R = biphenyl-4-yl; bare monoclinic HfO₂(001); 2.53 molecules per nm²", "what_changes": "the head", "about": "These values are gathered from the members' own records, and the series may have further members that aren't given here. A pair of members is compared in the methods that have both. The methods disagree on it if two put it in opposite orders, each by more than any stated margin, and it's otherwise too close to tell if one is within that margin. Signs are counted likewise. A percentage is null where the mean size is within the margin. Agreement between methods doesn't show that they're right.", "quantities": [{"quantity": "the energy of the equation, per molecule, in eV", "methods_and_checks": ["Plane-wave PAW DFT in VASP 6.6.1, at 0 K with no vibrations. rev-vdW-DF2 relaxed the structures, and r²SCAN+rVV10, optB88-vdW and BEEF-vdW are single points on those. These calculations missed our marks against measured monolayers, as their changes of work function are off by 69 to 87%, mostly too negative, and their energies are unchecked. A second, harder search of 55 random layers found a packing over 0.1 eV lower for 3 of them, by up to 0.3 eV (16%). It moved their changes of work function, which depend strongly on the packing, by about 0.14 eV (12%) on average, and by up to 1.6 eV."], "members": [{"member": "R–COOH → RCOO* + H*", "note": "One of the face's O has moved by 2.1 Å under the layer, and the values include that change of the face.", "rev-vdW-DF2": -3.03, "r²SCAN+rVV10": -3.35, "optB88-vdW": -3.39, "BEEF-vdW": -2.48}, {"member": "R–PO(OH)₂ → RPO₃H* + H*", "note": "Protons moved as it relaxed. In each cell the molecules have given 4 to the face, where by the equation they give 2. The values are of the relaxed structure. One of the face's O has moved by 2.9 Å under the layer, and the values include that change of the face.", "rev-vdW-DF2": -4.15, "r²SCAN+rVV10": -4.62, "optB88-vdW": -4.56, "BEEF-vdW": -3.26}, {"member": "R–SH → RS* + H*", "note": "One of the face's O has moved by 1.9 Å under the layer, and the values include that change of the face.", "rev-vdW-DF2": -2.12, "r²SCAN+rVV10": -2.37, "optB88-vdW": -2.44, "BEEF-vdW": -1.63}], "agreement": {"margin": 0.1, "all methods": {"on_each_member's_sign": {"agree": 3, "disagree": 0}, "on_each_pair's_order": {"agree": 3, "disagree": 0}}, "r²SCAN+rVV10 against rev-vdW-DF2": {"on_each_member's_sign": {"agree": 3, "disagree": 0}, "on_each_pair's_order": {"agree": 3, "disagree": 0}, "mean_difference": -0.347, "mean_absolute_difference_as_percent_of_the_mean_size": 11.2, "mean_absolute_difference_in_changes_between_members_as_percent_of_their_mean_size": 10.8}, "optB88-vdW against rev-vdW-DF2": {"on_each_member's_sign": {"agree": 3, "disagree": 0}, "on_each_pair's_order": {"agree": 3, "disagree": 0}, "mean_difference": -0.363, "mean_absolute_difference_as_percent_of_the_mean_size": 11.7, "mean_absolute_difference_in_changes_between_members_as_percent_of_their_mean_size": 4.4}, "BEEF-vdW against rev-vdW-DF2": {"on_each_member's_sign": {"agree": 3, "disagree": 0}, "on_each_pair's_order": {"agree": 3, "disagree": 0}, "mean_difference": 0.643, "mean_absolute_difference_as_percent_of_the_mean_size": 20.8, "mean_absolute_difference_in_changes_between_members_as_percent_of_their_mean_size": 19.7}}}, {"quantity": "the change of work function, in eV", "methods_and_checks": ["Plane-wave PAW DFT in VASP 6.6.1, at 0 K with no vibrations. rev-vdW-DF2 relaxed the structures, and r²SCAN+rVV10, optB88-vdW and BEEF-vdW are single points on those. These calculations missed our marks against measured monolayers, as their changes of work function are off by 69 to 87%, mostly too negative, and their energies are unchecked. A second, harder search of 55 random layers found a packing over 0.1 eV lower for 3 of them, by up to 0.3 eV (16%). It moved their changes of work function, which depend strongly on the packing, by about 0.14 eV (12%) on average, and by up to 1.6 eV."], "members": [{"member": "R–COOH → RCOO* + H*", "note": "One of the face's O has moved by 2.1 Å under the layer, and the values include that change of the face.", "rev-vdW-DF2": -2.19, "r²SCAN+rVV10": -2.22, "optB88-vdW": -2.2, "BEEF-vdW": -2.15}, {"member": "R–PO(OH)₂ → RPO₃H* + H*", "note": "Protons moved as it relaxed. In each cell the molecules have given 4 to the face, where by the equation they give 2. The values are of the relaxed structure. One of the face's O has moved by 2.9 Å under the layer, and the values include that change of the face.", "rev-vdW-DF2": -1.28, "r²SCAN+rVV10": -1.27, "optB88-vdW": -1.29, "BEEF-vdW": -1.22}, {"member": "R–SH → RS* + H*", "note": "One of the face's O has moved by 1.9 Å under the layer, and the values include that change of the face.", "rev-vdW-DF2": -0.89, "r²SCAN+rVV10": -0.88, "optB88-vdW": -0.89, "BEEF-vdW": -0.82}], "agreement": {"margin": 0.3, "all methods": {"on_each_member's_sign": {"agree": 3, "disagree": 0}, "on_each_pair's_order": {"agree": 3, "disagree": 0}}, "r²SCAN+rVV10 against rev-vdW-DF2": {"on_each_member's_sign": {"agree": 3, "disagree": 0}, "on_each_pair's_order": {"agree": 3, "disagree": 0}, "mean_difference": -0.00333, "mean_absolute_difference_as_percent_of_the_mean_size": 1.1, "mean_absolute_difference_in_changes_between_members_as_percent_of_their_mean_size": 3.1}, "optB88-vdW against rev-vdW-DF2": {"on_each_member's_sign": {"agree": 3, "disagree": 0}, "on_each_pair's_order": {"agree": 3, "disagree": 0}, "mean_difference": -0.00667, "mean_absolute_difference_as_percent_of_the_mean_size": 0.5, "mean_absolute_difference_in_changes_between_members_as_percent_of_their_mean_size": 0.8}, "BEEF-vdW against rev-vdW-DF2": {"on_each_member's_sign": {"agree": 3, "disagree": 0}, "on_each_pair's_order": {"agree": 3, "disagree": 0}, "mean_difference": 0.0567, "mean_absolute_difference_as_percent_of_the_mean_size": 3.9, "mean_absolute_difference_in_changes_between_members_as_percent_of_their_mean_size": 2.3}}}]}